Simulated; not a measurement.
{"title": "Ordered monolayers of R–COOH (R = undec-10-enyl) on bare GaN(10-10)", "method": "Plane-wave PAW DFT in VASP 6.6.1, at 0 K with no vibrations. rev-vdW-DF2 relaxed the structures, and r²SCAN+rVV10, optB88-vdW and BEEF-vdW are single points on those. The three vdW-DFs use VASP's recommended PAW datasets at 500 eV, and r²SCAN+rVV10 harder ones at 600 eV. The single points have real-space projectors, a dipole correction and on a metal a finer mesh of k-points than the relaxations. Smearing is Gaussian, of 0.15 eV on a metal and otherwise 0.03, and energies are extrapolated to none. At each density, rigid molecules with extended chains were packed from random starts, the learned potential PET-MAD-S with D3 relaxed and varied the best of those, and DFT relaxed the lowest few. The free molecule is the lowest of up to four conformers, with its chain extended. A second search on the potential began from the lowest arrangements of the heads and their protons that it had found with ethyl tails.", "known_errors": "This kind of calculation missed our marks against measured monolayers, each of which was compared at its measured density, or else at the one with the lowest energy per molecule. For 33 layers the change of work function was off by 0.5 to 0.6 eV (69 to 87%, by the functional), mostly too negative, which is about as poor as guessing one value. Only 8 of those were measured from a clean face, and there rev-vdW-DF2 was off by 0.4 eV (56%). The tilts of 22 were off by 23° (109%), mostly too large. The thicknesses of 13 were off by 18%, and the densities of 18 by 19%, both mostly too small. The energies are unchecked. A second, harder search of 55 random layers found a packing over 0.1 eV lower for 3 of them, by up to 0.3 eV (16%). It moved their changes of work function, which depend strongly on the packing, by about 0.14 eV (12%) on average, and by up to 1.6 eV. Finer k-points moved 16 layers' energies by at most 0.02 eV (0.3% on average). The layer is a perfect crystal with at most three molecules in its cell, on a flat face. So small a cell can space the heads unevenly, which overstates a layer's crowding. A real layer has disordered chains, domains and pinholes, and may rebuild the face, as thiolates do on Cu, Ag and Au by binding adatoms. The search started from the stated form of the head, with acidic protons free to move, so another form may be lower. No barrier to forming the layer, or to its falling apart, was calculated. The energies leave out the entropy that a gas loses on binding, and any solvent, so they don't by themselves say which density forms. ", "face": {"name": "bare GaN(10-10)", "made": "The slab was cut from the bulk crystal, with 4 bilayers and a bare, relaxed back. The lowest 2 are held. It keeps the lattice constants of r²SCAN+rVV10, and was relaxed again in each layer's own cell."}, "molecule": {"formula": "C₁₂H₂₂O₂", "smiles": "OC(=O)CCCCCCCCCC=C", "R": "undec-10-enyl"}, "equation": "R–COOH → RCOO* + H*", "notation": "* marks what is on the face, and a negative energy is downhill from the clean face and the gas. The H* is on one of the face's anions. A tilt is from the face's normal, and the thickness runs from the clean face's highest atom to each molecule's highest, both other than H, and is averaged over the cell's molecules. The change of work function is that of the vacuum level over the face, against that under the slab. It leaves out band bending.", "layers": [{"molecules_per_nm²": 4.06, "area_per_molecule_Å²": 24.7, "molecules_in_the_cell": 2, "k_points": "2×3", "energy_of_the_equation_per_molecule_eV": {"rev-vdW-DF2": -3.84, "r²SCAN+rVV10": -4.11, "optB88-vdW": -4.33, "BEEF-vdW": -3.55}, "energy_per_area_in_rev-vdW-DF2_eV_per_nm²": -15.6, "change_of_work_function_eV": {"rev-vdW-DF2": -0.72, "r²SCAN+rVV10": -0.66, "optB88-vdW": -0.7, "BEEF-vdW": -0.59}, "tilt_of_each_tail_degrees": [47, 41], "thickness_Å": 12.6, "gauche_bonds_within_the_cell's_tails": 0, "each_molecule's_bonds_to_the_face_Å": ["O–Ga 1.90", "O–Ga 1.95, O–Ga 2.00"], "packings_relaxed_with_the_potential": 479, "DFT's_other_packings_above_it_eV_per_molecule": [0.04, 0.19]}, {"molecules_per_nm²": 3.04, "area_per_molecule_Å²": 32.9, "molecules_in_the_cell": 1, "k_points": "3×3", "energy_of_the_equation_per_molecule_eV": {"rev-vdW-DF2": -4.18, "r²SCAN+rVV10": -4.49, "optB88-vdW": -4.66, "BEEF-vdW": -3.85}, "energy_per_area_in_rev-vdW-DF2_eV_per_nm²": -12.7, "change_of_work_function_eV": {"rev-vdW-DF2": -1.12, "r²SCAN+rVV10": -1.09, "optB88-vdW": -1.12, "BEEF-vdW": -1.02}, "tilt_of_each_tail_degrees": [58], "thickness_Å": 10.0, "gauche_bonds_within_the_cell's_tails": 0, "each_molecule's_bonds_to_the_face_Å": ["O–Ga 1.98, O–Ga 2.00"], "packings_relaxed_with_the_potential": 231, "DFT's_other_packings_above_it_eV_per_molecule": [0.01, 0.03]}, {"molecules_per_nm²": 2.43, "area_per_molecule_Å²": 41.1, "molecules_in_the_cell": 2, "k_points": "1×3", "energy_of_the_equation_per_molecule_eV": {"rev-vdW-DF2": -4.11, "r²SCAN+rVV10": -4.43, "optB88-vdW": -4.57, "BEEF-vdW": -3.86}, "energy_per_area_in_rev-vdW-DF2_eV_per_nm²": -10.0, "change_of_work_function_eV": {"rev-vdW-DF2": -1.13, "r²SCAN+rVV10": -1.11, "optB88-vdW": -1.13, "BEEF-vdW": -1.06}, "tilt_of_each_tail_degrees": [64, 65], "thickness_Å": 8.4, "gauche_bonds_within_the_cell's_tails": 0, "each_molecule's_bonds_to_the_face_Å": ["O–Ga 1.98, O–Ga 2.00", "O–Ga 1.96, O–Ga 2.03"], "packings_relaxed_with_the_potential": 477, "DFT's_other_packings_above_it_eV_per_molecule": [0.03, 0.11]}], "between_the_densities": {"molecules_per_nm²_with_the_lowest_energy_per_molecule": {"rev-vdW-DF2": 3.04, "r²SCAN+rVV10": 3.04, "optB88-vdW": 3.04, "BEEF-vdW": 2.43}, "one_density_is_within_0.05_eV_of_the_lowest_in_every_method": true, "energy_of_each_added_molecule_eV": {"from 2.43 to 3.04 per nm²": {"rev-vdW-DF2": -4.5, "r²SCAN+rVV10": -4.7, "optB88-vdW": -5.0, "BEEF-vdW": -3.8}, "from 3.04 to 4.06 per nm²": {"rev-vdW-DF2": -2.8, "r²SCAN+rVV10": -3.0, "optB88-vdW": -3.4, "BEEF-vdW": -2.7}}, "note": "An added molecule's energy is a small difference between two layers, which magnifies their errors several times."}, "structure_of_one_layer": {"molecules_per_nm²": 4.06, "cell_Å": [[8.376, 4.547, 0.0], [-2.469, 4.547, 0.0], [0.0, 0.0, 42.0]], "atoms_Å": ["Ga 4.11 2.42 1.25 held", "N 3.26 3.99 1.00 held", "Ga 4.36 5.29 1.80 held", "N 3.43 7.00 1.88 held", "Ga 5.57 3.05 3.78 held", "N 4.65 4.75 3.73 held", "Ga 5.75 6.06 4.62 held", "N 4.81 7.78 4.65 held", "Ga 4.52 8.35 6.52", "N 6.05 5.51 6.51", "Ga -1.23 2.28 7.45", "N -2.18 3.99 7.45", "Ga -2.41 4.59 9.35", "N -0.92 1.73 9.33", "Ga 0.15 3.13 10.15", "N -0.76 4.76 10.22", "Ga 6.90 3.93 1.25 held", "N 6.05 5.51 1.00 held", "Ga -1.23 2.26 1.80 held", "N -2.16 3.97 1.88 held", "Ga -0.01 0.02 3.78 held", "N -0.94 1.72 3.73 held", "Ga 0.16 3.03 4.62 held", "N -0.77 4.75 4.65 held", "Ga -1.08 5.30 6.52", "N 0.45 2.47 6.49", "Ga 1.55 3.79 7.38", "N 0.64 5.51 7.42", "Ga 0.26 6.03 9.30", "N 1.86 3.22 9.21", "Ga 2.91 4.52 10.12", "N 2.03 6.24 10.17", "Ga 1.32 0.90 1.25 held", "N 0.46 2.48 1.00 held", "Ga 1.56 3.78 1.80 held", "N 0.64 5.49 1.88 held", "Ga 2.78 1.54 3.78 held", "N 1.86 3.24 3.73 held", "Ga 2.95 4.55 4.62 held", "N 2.02 6.26 4.65 held", "Ga 1.71 6.83 6.51", "N 3.26 4.00 6.49", "Ga 4.35 5.31 7.42", "N 3.42 7.02 7.45", "Ga 3.12 7.59 9.28", "N 4.64 4.74 9.32", "Ga 5.75 6.08 10.20", "N 4.83 7.77 10.17", "O 4.34 6.39 12.89", "C 5.34 5.66 12.96", "O 6.14 5.41 11.93", "C 5.74 4.91 14.21", "C 7.21 5.05 14.61", "C 7.52 4.18 15.82", "C 8.96 4.28 16.33", "C 9.21 3.40 17.55", "C 10.63 3.51 18.11", "C 10.85 2.67 19.37", "C 12.26 2.81 19.94", "C 12.45 2.07 21.28", "C 13.79 2.32 21.90", "C 14.64 1.38 22.32", "H 5.54 3.84 14.01", "H 5.08 5.23 15.03", "H 7.43 6.11 14.84", "H 7.85 4.77 13.76", "H 6.83 4.44 16.65", "H 7.30 3.12 15.56", "H 9.66 4.01 15.52", "H 9.18 5.34 16.59", "H 9.00 2.34 17.29", "H 8.49 3.67 18.35", "H 10.86 4.57 18.33", "H 11.36 3.20 17.33", "H 10.64 1.61 19.16", "H 10.12 2.98 20.14", "H 12.49 3.88 20.09", "H 13.00 2.43 19.21", "H 12.30 0.98 21.14", "H 11.66 2.41 21.97", "H 14.08 3.38 22.00", "H 14.38 0.32 22.26", "H 15.60 1.64 22.77", "O 0.81 2.85 12.01", "C 1.91 3.21 12.54", "O 2.91 3.77 11.92", "C 2.10 3.04 14.02", "C 3.21 2.05 14.42", "C 3.61 2.27 15.88", "C 4.71 1.34 16.39", "C 5.21 1.70 17.79", "C 6.30 0.76 18.30", "C 6.81 1.13 19.69", "C 7.88 0.18 20.22", "C 8.38 0.58 21.62", "C 9.42 -0.34 22.17", "C 9.35 -0.94 23.37", "H 1.14 2.74 14.47", "H 2.38 4.03 14.40", "H 4.09 2.18 13.77", "H 2.85 1.01 14.27", "H 3.96 3.32 15.99", "H 2.72 2.18 16.54", "H 4.34 0.30 16.39", "H 5.56 1.37 15.67", "H 4.36 1.68 18.50", "H 5.59 2.74 17.78", "H 7.15 0.77 17.58", "H 5.92 -0.28 18.30", "H 5.95 1.16 20.39", "H 7.21 2.16 19.67", "H 8.73 0.15 19.52", "H 7.48 -0.85 20.26", "H 7.53 0.65 22.32", "H 8.80 1.60 21.55", "H 10.28 -0.53 21.53", "H 8.51 -0.77 24.04", "H 10.14 -1.60 23.73", "H 4.64 8.04 11.15", "H 1.89 6.52 11.15"]}, "run_times": ["rev-vdW-DF2 relaxation of a molecule in VASP, with the learned potential PET-MAD-S choosing the steps, 4 runs (36 atoms): 355 to 685 s each on 32 vCPUs (AMD EPYC, Intel Xeon).", "single points of a molecule in VASP, in rev-vdW-DF2, optB88-vdW, BEEF-vdW (36 atoms): 365 s on 32 vCPUs (AMD EPYC).", "single points of a molecule in VASP, in r²SCAN+rVV10 (36 atoms): 386 s on 32 vCPUs (AMD EPYC).", "search over packings with the learned potential PET-MAD-S and D3, 12 runs (70 to 152 atoms): 607 to 1,530 s each on 32 vCPUs (AMD EPYC, Intel Xeon).", "rev-vdW-DF2 relaxation in VASP, with the learned potential PET-MAD-S choosing the steps, 12 runs (68 to 152 atoms): 445 to 2,115 s each on 32 vCPUs (AMD EPYC, Intel Xeon).", "rev-vdW-DF2 relaxation in VASP, with the learned potential PET-MAD-S choosing the steps, 6 runs (32 to 48 atoms): 427 to 571 s each on 16 vCPUs (AMD EPYC, Intel Xeon).", "single points in VASP, in rev-vdW-DF2, optB88-vdW, BEEF-vdW, 4 runs (68 to 152 atoms): 541 to 5,800 s each on 32 vCPUs (AMD EPYC).", "single points in VASP, in r²SCAN+rVV10, 6 runs (32 to 152 atoms): 812 to 6,163 s each on 32 vCPUs (AMD EPYC, Intel Xeon).", "single points in VASP, in rev-vdW-DF2, with spin, 3 runs (68 to 152 atoms): 292 to 1,634 s each on 32 vCPUs (AMD EPYC, Intel Xeon).", "single points in VASP, in rev-vdW-DF2, optB88-vdW, BEEF-vdW, 2 runs (32 to 48 atoms): 647 to 1,354 s each on 16 vCPUs (AMD EPYC).", "search over packings with the learned potential PET-MAD-S and D3, 6 runs (43 to 68 atoms): 148 to 421 s each on 16 vCPUs (AMD EPYC, Intel Xeon)."]}